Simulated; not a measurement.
{"reaction": "MoH2(EtCp)2 + HI → MoH(EtCp)2I + H2", "what": "Protolysis in the gas: the I of HI takes the place of H on Mo, and that leaves with its H.", "abbreviations": {"EtCp": "ethylcyclopentadienyl, C7H9"}, "about": "One reaction of two uncharged molecules in the gas. The first is a precursor for atomic layer or chemical vapour deposition, a fragment of one or the product of its earlier exchanges, and the other a co-reactant, etchant, by-product or radical that it may meet. Such reactions run where doses overlap, and are only analogues of those on a surface. The reaction was listed by rule, so the same pair may react faster in another way, and its molecules may never have been made. Each is taken as a monomer, though some, such as BH3 and many of Al's, dimerise. Formulas show which atoms are joined, and no multiple bonds.", "method": {"program": "PySCF 2.15.1, in Gaussian basis sets with density fitting. Elements beyond Kr have scalar-relativistic core potentials, and lighter ones no relativity.", "search": "The learned potential OrbMol-v2 searched each molecule's shapes, conformers and spins. It sought the path from random guesses with the bonds half made, and by drawing the free molecules together, and followed each saddle down on both sides. Isomers of one complex are taken to interconvert freely.", "structures": "The lowest few forms of each molecule and the lowest path's saddles were relaxed in ωB97X-D3(BJ), in def2-TZVP with def2-SVP on C and H. So were that path's intermediates, and the reactants' complex and the deepest one where the potential binds them by over 34 kJ/mol, in one whole spin. That functional also gave the harmonic vibrations (by finite differences), the dipoles, the Mayer bond orders and the Hirshfeld charges, whose free atoms are spherical, spin-restricted Hartree–Fock ones.", "energies": "Single points on those structures in def2-TZVPD, with no counterpoise correction. ωB97M-V is the main method, and each molecule has the spin that is lowest in it. Open shells are unrestricted, and so is a singlet saddle, pair's complex or molecule with a partly filled d shell, where ωB97X-D3(BJ) finds that lower. Those states were tested for stability only in that functional, from which the others start. The d⁰ molecules of Cr, Ru and Os were tested too, unless a doubt says otherwise, but are taken as open shells only where all four functionals prefer that by 8 kJ/mol or more, since exact exchange favours it. Other singlet molecules are restricted and untested. r²SCAN has no exact exchange, and usually puts barriers too low. Spin–orbit coupling is left out, but for the levels of free O, OH and halogen atoms, which are from separate first-order PBE0 runs in our DFT code.", "thermal_terms": "Ideal gases at 1 bar, of rigid rotors with unscaled harmonic vibrations, each in one conformer. The entropy of modes under about 100 cm⁻¹ is damped by Grimme's formula. All the methods share these terms.", "rates": "Transition-state theory from the free reactants over each saddle, with Eckart's tunnelling. That is in series with their meeting, as hard spheres 5 Å across, and with the products' parting, by detailed balance with such a meeting (or for a single product, with its falling apart at kT/h). They're forward rates, in the limit of high pressure, with any complex in a steady state. An error of 10 kJ/mol changes one eightfold at 300 °C. The shared entropies' error can be tenfold too, and isn't in the spread."}, "known_errors": ["Against measurements on small molecules, ωB97M-V missed three of our five marks. Its reaction enthalpies are off by 7 kJ/mol on average (8%) in 27 cases with no transition metal, which passed, and by 20 (24%) in 14 with one, which missed. Its 16 rates of abstraction are off threefold on average, which passed. Its 12 other rates are off twentyfold, and their changes between like cases by 106%, which missed. The worst are its only two of transition metals: Ti(NMe2)4 with NH3 is ten million times too slow, for no known reason, and Fe(CO)4 with H2, which changes spin, 20,000 times too fast. Its 20 activation energies are off by 7 kJ/mol (42%), which missed. In that order CCSD(T), which lacks that Ti case, is off by 6%, 16%, elevenfold, eightfold and 21%. Four more cases have no calculated rate. Nearly all the rates are of silanes and germanes, and none is of Mo, W, Ru, Rh or Ir, nor of an exchange between centres, a silylation, an addition to an oxo or a transfer of O.", "In 47 random cases with a rate, most of them small, a separate search from other random starts gave one over ten times higher in 1 (2%), by 300,000 times, and over ten times lower in 2.", "DFT refines only the potential's lowest saddle for a stage, unless that fails. "], "molecules": {"MoH2(EtCp)2": {"spin": "singlet", "reacting_bonds": ["Mo–H 1.67 Å, order 0.84"], "charges_e": ["Mo +0.35"], "dipole_D": 0.99, "symmetry_number": 1}, "HI": {"spin": "singlet", "reacting_bonds": ["H–I 1.61 Å, order 0.99"], "dipole_D": 0.51, "symmetry_number": 1}, "MoH(EtCp)2I": {"spin": "singlet", "reacting_bonds": ["Mo–I 2.78 Å, order 0.86"], "charges_e": ["Mo +0.39"], "dipole_D": 5.47, "symmetry_number": 1}, "H2": {"spin": "singlet", "reacting_bonds": ["H–H 0.76 Å, order 1.00"], "dipole_D": 0.0, "symmetry_number": 2}}, "reaction_enthalpy_at_298_K_kJ_mol": {"ωB97M-V": -80.4, "PW6B95-D3(BJ)": -91.7, "PBE0-D3(BJ)": -83.6, "r²SCAN-D4": -79.4, "range": "12.3 kJ/mol, 15% of their mean size", "signs": "agree"}, "of_which_zero_point_kJ_mol": -3.3, "reaction_entropy_at_298_K_J_mol_K": -34.7, "ωB97M-V_reaction_free_energy_at_1_bar_kJ_mol": {"100 °C": -67.3, "200 °C": -63.7, "300 °C": -60.3, "400 °C": -57.0}, "paths": [{"whole_spin": "singlet", "tries": 272, "path": "The lowest found. A lower one may exist.", "stages": [{"saddle_between": "the reactants' complex and the products' complex, by descents on the potential, whose saddle is like this one", "imaginary_mode_cm-1": "622i", "enthalpy_over_the_free_reactants_at_298_K_kJ_mol": {"ωB97M-V": 70.5, "PW6B95-D3(BJ)": 56.3, "PBE0-D3(BJ)": 64.0, "r²SCAN-D4": 63.8, "range": "14.2 kJ/mol, 22% of their mean size", "signs": "agree"}, "of_which_zero_point_kJ_mol": 5.6, "entropy_at_298_K_J_mol_K": -144.7, "parting": ["Mo–H 2.39 Å, order 0.19", "H–I 2.59 Å, order 0.05"], "forming": ["Mo–I 3.57 Å, order 0.33", "H–H 0.78 Å, order 0.78"], "other_bonds_between_the_two": ["Mo–H 2.44 Å, order 0.16"], "charge_on_the_first_reactants_atoms_e": 0.58, "structure_Å": "Mo 0.00 0.00 0.00; C -3.93 -0.84 -0.39; H -4.97 -0.73 -0.05; H -3.35 -1.32 0.42; H -3.94 -1.52 -1.25; C -3.34 0.52 -0.76; H -3.41 1.21 0.09; H -3.93 0.97 -1.57; C -1.90 0.48 -1.22; C -1.19 -0.65 -1.77; H -1.59 -1.65 -1.89; C 0.09 -0.17 -2.21; H 0.84 -0.76 -2.74; C 0.19 1.23 -1.92; H 1.04 1.89 -2.08; C -1.04 1.60 -1.33; H -1.23 2.59 -0.91; C -0.93 -1.00 3.79; H -1.53 -1.49 4.57; H -1.57 -0.27 3.28; H -0.12 -0.45 4.30; C -0.38 -2.03 2.81; H 0.21 -2.78 3.36; H -1.21 -2.58 2.34; C 0.50 -1.48 1.73; C 1.39 -0.37 1.81; H 1.41 0.37 2.61; C 2.17 -0.27 0.63; H 2.91 0.50 0.43; C 1.75 -1.34 -0.22; H 2.20 -1.60 -1.18; C 0.70 -2.07 0.43; H 0.21 -2.97 0.07; H -1.34 -0.54 0.79; H -1.31 1.25 1.57; I 1.36 3.17 0.91; H -0.74 1.78 1.50"}], "lowest_complexes_found": [{"what": "the reactants' complex", "enthalpy_over_the_free_reactants_at_298_K_kJ_mol": {"ωB97M-V": -29.3, "PW6B95-D3(BJ)": -34.3, "PBE0-D3(BJ)": -41.2, "r²SCAN-D4": -38.4, "range": "11.9 kJ/mol, 33% of their mean size", "signs": "agree"}, "entropy_at_298_K_J_mol_K": -143.4, "parting": ["Mo–H 1.68 Å, order 0.79", "H–I 1.67 Å, order 0.83"], "forming": ["Mo–I 4.21 Å, order 0.06", "H–H 1.62 Å, order 0.06"], "charge_on_the_first_reactants_atoms_e": 0.1}]}], "rates": {"°C": [100, 200, 300, 400], "log10_rate_constant_cm3_per_molecule_and_s": {"ωB97M-V": [-23.8, -21.6, -20.2, -19.1], "PW6B95-D3(BJ)": [-21.8, -20.1, -18.9, -18.0], "PBE0-D3(BJ)": [-22.9, -20.9, -19.6, -18.6], "r²SCAN-D4": [-22.9, -20.9, -19.6, -18.6], "range": [2.0, 1.5, 1.3, 1.1]}, "ωB97M-V_log10_chance_per_collision": [-14.2, -12.1, -10.6, -9.6], "ωB97M-V_limited_at_300_°C_by": "a saddle", "ωB97M-V_tunnelling_factor_at_the_highest_saddle": [1.3, 1.2, 1.1, 1.1]}, "run_times": ["search over shapes, conformers and spins, with the learned potential OrbMol-v2, 2 runs (35 atoms): 283 to 288 s each on 16 vCPUs (Intel Xeon).", "ωB97X-D3(BJ) relaxations and vibrations, and single points in four functionals, in PySCF, 2 runs (35 atoms): 4,807 to 17,910 s each on 16 vCPUs (AMD EPYC, Intel Xeon).", "search over shapes, conformers and spins, with the learned potential OrbMol-v2, 2 runs (2 atoms): 7 to 12 s each on 4 vCPUs (Intel Xeon).", "ωB97X-D3(BJ) relaxations and vibrations, and single points in four functionals, in PySCF, 2 runs (2 atoms): 8 to 11 s each on 4 vCPUs (AMD EPYC).", "search for a reaction's path, with the learned potential OrbMol-v2, 2 runs (37 atoms): 3,477 to 3,537 s each on 16 vCPUs (AMD EPYC).", "ωB97X-D3(BJ) saddle search and vibrations, and single points in four functionals, in PySCF (37 atoms): 12,217 s on 16 vCPUs (Intel Xeon).", "ωB97X-D3(BJ) relaxation of a complex, its vibrations, and single points in four functionals, in PySCF (37 atoms): 12,766 s on 16 vCPUs (Intel Xeon)."]}